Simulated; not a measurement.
{"series": "On Rh(111) with an adatom, one Rh atom takes one HCOO after another", "what_changes": "their number", "about": "These values are gathered from the members' own records, and the series may have further members that aren't given here. A pair of members is compared in the methods that have both. The methods disagree on it if two put it in opposite orders, each by more than any stated margin, and it's otherwise too close to tell if one is within that margin. Signs are counted likewise. A percentage is null where the mean size is within the margin. Agreement between methods doesn't show that they're right.", "quantities": [{"quantity": "the energy to take up the last ligand from its acid, in eV", "methods_and_checks": ["A model of a step in thermal atomic layer etching. Materials and reagents are varied systematically, so this pair needn't be a known or workable etch. Each value is the energy of its equation's right side less the left, so a large positive one is a very unfavourable step. What isn't in square brackets is a gas. Each gas is the one written molecule, though some would condense or form dimers, as those of Al and Ga do strongly. Plane-wave PAW DFT, with no zero-point terms. Learned potentials proposed the structures, r²SCAN+rVV10 converged them, and any other method is a single point on those. RPBE has no dispersion term, so can put a state that dispersion binds, as it does a large adsorbed molecule, far too high. This sort of step hasn't been checked against measurements on surfaces."], "members": [{"member": "1", "note": "[surface] + HCOOH → [Rh with 1 HCOO] + 0.5 H₂. Its own record lists a doubt.", "r²SCAN+rVV10": -1.41, "rev-vdW-DF2": -1.24, "RPBE": -0.55}, {"member": "2", "note": "[Rh with 1 HCOO] + HCOOH → [Rh with 2 HCOO] + 0.5 H₂. Its own record lists a doubt.", "r²SCAN+rVV10": -1.04, "rev-vdW-DF2": -0.83, "RPBE": -0.14}, {"member": "3", "note": "[Rh with 2 HCOO] + HCOOH → [Rh with 3 HCOO] + 0.5 H₂. By a learned potential, the surface with 3 HCOO on its Rh atom is metastable by about 0.2 eV. Its own record lists a doubt.", "r²SCAN+rVV10": -0.88, "rev-vdW-DF2": -0.5, "RPBE": 0.59}], "agreement": {"margin": 0.03, "all methods but RPBE": {"on_each_member's_sign": {"agree": 3, "disagree": 0}, "on_each_pair's_order": {"agree": 3, "disagree": 0}}, "all methods": {"on_each_member's_sign": {"agree": 2, "disagree": 1}, "on_each_pair's_order": {"agree": 3, "disagree": 0}}, "rev-vdW-DF2 against r²SCAN+rVV10": {"on_each_member's_sign": {"agree": 3, "disagree": 0}, "on_each_pair's_order": {"agree": 3, "disagree": 0}, "mean_difference": 0.253, "mean_absolute_difference_as_percent_of_the_mean_size": 22.8, "mean_absolute_difference_in_changes_between_members_as_percent_of_their_mean_size": 39.6}, "RPBE against r²SCAN+rVV10": {"on_each_member's_sign": {"agree": 2, "disagree": 1}, "on_each_pair's_order": {"agree": 3, "disagree": 0}, "mean_difference": 1.08, "mean_absolute_difference_as_percent_of_the_mean_size": 97.0, "mean_absolute_difference_in_changes_between_members_as_percent_of_their_mean_size": 115.1}}}, {"quantity": "the energy for the atom to leave with its ligands, in eV", "methods_and_checks": ["A model of a step in thermal atomic layer etching. Materials and reagents are varied systematically, so this pair needn't be a known or workable etch. Each value is the energy of its equation's right side less the left, so a large positive one is a very unfavourable step. What isn't in square brackets is a gas. Each gas is the one written molecule, though some would condense or form dimers, as those of Al and Ga do strongly. Plane-wave PAW DFT, with no zero-point terms. Learned potentials proposed the structures, r²SCAN+rVV10 converged them, and any other method is a single point on those. RPBE has no dispersion term, so can put a state that dispersion binds, as it does a large adsorbed molecule, far too high. This sort of step hasn't been checked against measurements on surfaces."], "members": [{"member": "1", "note": "[Rh with 1 HCOO] → [flat surface] + Rh(HCOO). Its own record lists a doubt.", "r²SCAN+rVV10": 4.47, "rev-vdW-DF2": 4.55, "RPBE": 3.31}, {"member": "2", "note": "[Rh with 2 HCOO] → [flat surface] + Rh(HCOO)₂. Its own record lists a doubt.", "r²SCAN+rVV10": 3.85, "rev-vdW-DF2": 3.65, "RPBE": 2.17}, {"member": "3", "note": "[Rh with 3 HCOO] → [flat surface] + Rh(HCOO)₃. By a learned potential, the surface with 3 HCOO on its Rh atom is metastable by about 0.2 eV. Its own record lists a doubt.", "r²SCAN+rVV10": 3.85, "rev-vdW-DF2": 3.19, "RPBE": 1.16}], "agreement": {"margin": 0.03, "all methods but RPBE": {"on_each_member's_sign": {"agree": 3, "disagree": 0}, "on_each_pair's_order": {"agree": 2, "disagree": 0, "too_close_to_tell": 1}}, "all methods": {"on_each_member's_sign": {"agree": 3, "disagree": 0}, "on_each_pair's_order": {"agree": 2, "disagree": 0, "too_close_to_tell": 1}}, "rev-vdW-DF2 against r²SCAN+rVV10": {"on_each_member's_sign": {"agree": 3, "disagree": 0}, "on_each_pair's_order": {"agree": 2, "disagree": 0, "too_close_to_tell": 1}, "mean_difference": -0.26, "mean_absolute_difference_as_percent_of_the_mean_size": 7.7, "mean_absolute_difference_in_changes_between_members_as_percent_of_their_mean_size": 119.4}, "RPBE against r²SCAN+rVV10": {"on_each_member's_sign": {"agree": 3, "disagree": 0}, "on_each_pair's_order": {"agree": 2, "disagree": 0, "too_close_to_tell": 1}, "mean_difference": -1.84, "mean_absolute_difference_as_percent_of_the_mean_size": 45.4, "mean_absolute_difference_in_changes_between_members_as_percent_of_their_mean_size": 246.8}}}, {"quantity": "the energy of the whole removal from this site, in eV", "methods_and_checks": ["A model of a step in thermal atomic layer etching. Materials and reagents are varied systematically, so this pair needn't be a known or workable etch. Each value is the energy of its equation's right side less the left, so a large positive one is a very unfavourable step. What isn't in square brackets is a gas. Each gas is the one written molecule, though some would condense or form dimers, as those of Al and Ga do strongly. Plane-wave PAW DFT, with no zero-point terms. Learned potentials proposed the structures, r²SCAN+rVV10 converged them, and any other method is a single point on those. RPBE has no dispersion term, so can put a state that dispersion binds, as it does a large adsorbed molecule, far too high. This sort of step hasn't been checked against measurements on surfaces."], "members": [{"member": "1", "note": "[surface] + HCOOH → [flat surface] + Rh(HCOO) + 0.5 H₂. Its own record lists a doubt.", "r²SCAN+rVV10": 3.07, "rev-vdW-DF2": 3.31, "RPBE": 2.76}, {"member": "2", "note": "[surface] + 2 HCOOH → [flat surface] + Rh(HCOO)₂ + H₂. Its own record lists a doubt.", "r²SCAN+rVV10": 1.4, "rev-vdW-DF2": 1.58, "RPBE": 1.48}, {"member": "3", "note": "[surface] + 3 HCOOH → [flat surface] + Rh(HCOO)₃ + 1.5 H₂. Its own record lists a doubt.", "r²SCAN+rVV10": 0.52, "rev-vdW-DF2": 0.63, "RPBE": 1.07}], "agreement": {"margin": 0.03, "all methods but RPBE": {"on_each_member's_sign": {"agree": 3, "disagree": 0}, "on_each_pair's_order": {"agree": 3, "disagree": 0}}, "all methods": {"on_each_member's_sign": {"agree": 3, "disagree": 0}, "on_each_pair's_order": {"agree": 3, "disagree": 0}}, "rev-vdW-DF2 against r²SCAN+rVV10": {"on_each_member's_sign": {"agree": 3, "disagree": 0}, "on_each_pair's_order": {"agree": 3, "disagree": 0}, "mean_difference": 0.177, "mean_absolute_difference_as_percent_of_the_mean_size": 10.6, "mean_absolute_difference_in_changes_between_members_as_percent_of_their_mean_size": 5.1}, "RPBE against r²SCAN+rVV10": {"on_each_member's_sign": {"agree": 3, "disagree": 0}, "on_each_pair's_order": {"agree": 3, "disagree": 0}, "mean_difference": 0.107, "mean_absolute_difference_as_percent_of_the_mean_size": 18.8, "mean_absolute_difference_in_changes_between_members_as_percent_of_their_mean_size": 33.7}}}, {"quantity": "the energy of the whole removal from the bulk crystal, in eV", "methods_and_checks": ["A model of a step in thermal atomic layer etching. Materials and reagents are varied systematically, so this pair needn't be a known or workable etch. Each value is the energy of its equation's right side less the left, so a large positive one is a very unfavourable step. What isn't in square brackets is a gas. Each gas is the one written molecule, though some would condense or form dimers, as those of Al and Ga do strongly. Plane-wave PAW DFT, with no zero-point terms. Learned potentials proposed the structures, r²SCAN+rVV10 converged them, and any other method is a single point on those. RPBE has no dispersion term, so can put a state that dispersion binds, as it does a large adsorbed molecule, far too high. This sort of step hasn't been checked against measurements on surfaces."], "members": [{"member": "1", "note": "[Rh's share of the crystal] + HCOOH → Rh(HCOO) + 0.5 H₂. Its own record lists a doubt.", "r²SCAN+rVV10": 4.65, "rev-vdW-DF2": 4.93, "RPBE": 4.05}, {"member": "2", "note": "[Rh's share of the crystal] + 2 HCOOH → Rh(HCOO)₂ + H₂. Its own record lists a doubt.", "r²SCAN+rVV10": 2.99, "rev-vdW-DF2": 3.2, "RPBE": 2.78}, {"member": "3", "note": "[Rh's share of the crystal] + 3 HCOOH → Rh(HCOO)₃ + 1.5 H₂. Its own record lists a doubt.", "r²SCAN+rVV10": 2.11, "rev-vdW-DF2": 2.25, "RPBE": 2.37}], "agreement": {"margin": 0.03, "all methods but RPBE": {"on_each_member's_sign": {"agree": 3, "disagree": 0}, "on_each_pair's_order": {"agree": 3, "disagree": 0}}, "all methods": {"on_each_member's_sign": {"agree": 3, "disagree": 0}, "on_each_pair's_order": {"agree": 3, "disagree": 0}}, "rev-vdW-DF2 against r²SCAN+rVV10": {"on_each_member's_sign": {"agree": 3, "disagree": 0}, "on_each_pair's_order": {"agree": 3, "disagree": 0}, "mean_difference": 0.21, "mean_absolute_difference_as_percent_of_the_mean_size": 6.5, "mean_absolute_difference_in_changes_between_members_as_percent_of_their_mean_size": 5.5}, "RPBE against r²SCAN+rVV10": {"on_each_member's_sign": {"agree": 3, "disagree": 0}, "on_each_pair's_order": {"agree": 3, "disagree": 0}, "mean_difference": -0.183, "mean_absolute_difference_as_percent_of_the_mean_size": 11.0, "mean_absolute_difference_in_changes_between_members_as_percent_of_their_mean_size": 33.9}}}]}